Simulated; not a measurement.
{"series": "Adsorption of SiH2(NHtBu)2 on β-Si₃N₄(0001)", "what_changes": "how the surface is ended", "about": "These values are gathered from the members' own records, and the series may have further members that aren't given here. A pair of members is compared in the methods that have both. The methods disagree on it if two put it in opposite orders, each by more than any stated margin, and it's otherwise too close to tell if one is within that margin. Signs are counted likewise. A percentage is null where the mean size is within the margin. Agreement between methods doesn't show that they're right.", "quantities": [{"quantity": "adsorption energy, in eV", "methods_and_checks": ["Plane-wave PAW DFT, with one adsorbate in a periodic slab's cell. A learned potential proposed the poses, r²SCAN+rVV10 relaxed the best, and the other functionals took its lowest structure, which they relaxed again on metals and left as it was elsewhere, so another form may be lower in them. Each value is for the lowest structure found in which the adsorbate stays whole, counted from the clean slab and the free adsorbate, and is negative for binding. A member that reacted in every start, or in effect in its lowest structure, is missing. Reactions weren't searched for and no barrier was calculated, so a member with no remark on a lower product may be only metastable too. Members can also differ in their cell, as each one's coverage shows, and unlike surfaces in their slab's thickness and in how fully they're ended."], "members": [{"member": "bare β-Si₃N₄(0001)", "note": "0.7 per nm²; N bonded to the surface's Si at 1.74 Å, hydrogen-bonded, with 1 Si–N bond much stretched; counted from a metastable form of the clean slab; the search also met a lower product of a reaction, at -6.91 eV in r²SCAN+rVV10; its class is unchecked against measurements; its own record has a doubt", "r²SCAN+rVV10": -5.66, "rev-vdW-DF2": -5.22, "RPBE-D3": -5.0, "HSE06-D3": -6.07, "ωB97M-V": -5.87}, {"member": "β-Si₃N₄(0001) with 6.0 F and 6.0 NH per nm²", "note": "0.7 per nm²; no bond to the surface; its class is unchecked against measurements", "r²SCAN+rVV10": -0.72, "rev-vdW-DF2": -0.6, "RPBE-D3": -0.65, "HSE06-D3": -0.79, "ωB97M-V": -0.79}, {"member": "β-Si₃N₄(0001) with 6.0 NH₂ and 6.0 NH per nm²", "note": "0.7 per nm²; hydrogen-bonded; its class is unchecked against measurements", "r²SCAN+rVV10": -0.72, "rev-vdW-DF2": -0.62, "RPBE-D3": -0.77, "HSE06-D3": -0.8, "ωB97M-V": -0.78}, {"member": "β-Si₃N₄(0001) with 6.0 OH and 6.0 NH per nm²", "note": "0.7 per nm²; hydrogen-bonded; counted from a metastable form of the clean slab; its class is unchecked against measurements", "r²SCAN+rVV10": -0.91, "rev-vdW-DF2": -0.82, "RPBE-D3": -0.85, "HSE06-D3": -0.98, "ωB97M-V": -0.95}], "agreement": {"margin": 0.05, "all methods": {"on_each_member's_sign": {"agree": 4, "disagree": 0}, "on_each_pair's_order": {"agree": 5, "disagree": 0, "too_close_to_tell": 1}}, "rev-vdW-DF2 against r²SCAN+rVV10": {"on_each_member's_sign": {"agree": 4, "disagree": 0}, "on_each_pair's_order": {"agree": 5, "disagree": 0, "too_close_to_tell": 1}, "mean_difference": 0.188, "mean_absolute_difference_as_percent_of_the_mean_size": 9.4, "mean_absolute_difference_in_changes_between_members_as_percent_of_their_mean_size": 7.1}, "RPBE-D3 against r²SCAN+rVV10": {"on_each_member's_sign": {"agree": 4, "disagree": 0}, "on_each_pair's_order": {"agree": 5, "disagree": 0, "too_close_to_tell": 1}, "mean_difference": 0.185, "mean_absolute_difference_as_percent_of_the_mean_size": 10.5, "mean_absolute_difference_in_changes_between_members_as_percent_of_their_mean_size": 14.3}, "HSE06-D3 against r²SCAN+rVV10": {"on_each_member's_sign": {"agree": 4, "disagree": 0}, "on_each_pair's_order": {"agree": 5, "disagree": 0, "too_close_to_tell": 1}, "mean_difference": -0.158, "mean_absolute_difference_as_percent_of_the_mean_size": 7.9, "mean_absolute_difference_in_changes_between_members_as_percent_of_their_mean_size": 6.9}, "ωB97M-V against r²SCAN+rVV10": {"on_each_member's_sign": {"agree": 4, "disagree": 0}, "on_each_pair's_order": {"agree": 5, "disagree": 0, "too_close_to_tell": 1}, "mean_difference": -0.095, "mean_absolute_difference_as_percent_of_the_mean_size": 4.7, "mean_absolute_difference_in_changes_between_members_as_percent_of_their_mean_size": 3.5}}}]}